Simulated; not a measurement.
{"title": "He dissolved in Ti₂AlC, between its sites and at its vacancies", "series": ["He in conducting carbides, at vacancies", "He in conducting carbides, between the sites", "Light impurities in Ti₂AlC, at Al vacancies", "Light impurities in Ti₂AlC, at C vacancies", "Light impurities in Ti₂AlC, at Ti vacancies", "Light impurities in Ti₂AlC, between the sites"], "method": "Plane-wave PAW DFT in VASP 6.6.1, in a neutral periodic cell of the ideal crystal, of fixed size, with no spin–orbit coupling. The supercells have no spin, though PBEsol tested the guest's main structures for a moment. The learned potentials PET-MAD-S 1.6 and PET-OMAD-S 1.0 proposed structures and shaped the optimiser's steps, and give none of the values. r²SCAN relaxed them with quicker settings: a coarse 2×2×2 k-mesh, a smearing of 0.2 eV, a cutoff of 400 eV, and softer PAW datasets, some with fewer semicore shells. Those also gave the guest's force constants, by central differences with the host held still. Its final energies are single points at 500 eV, with the recommended or harder datasets, on a 5×5×4 mesh in the coarse mesh's density (Harris's energy), extrapolated from a smearing of 0.1 eV to none. For those each structure was given any symmetry that it had within 0.1 Å, and stretched to those datasets' lattice, which was relaxed at 800 eV. r²SCAN+rVV10, PBEsol and RPBE gave single points at those structures on the coarse mesh, stretched to each one's own lattice (for r²SCAN+rVV10 only to first order, by the pressure), and take r²SCAN's correction for the mesh and its force constants. Each relaxed its own gases and elements.", "search": "Each potential relaxed the guest from starts all over the crystal and within 2.8 Å of each vacancy, and shook the lowest forms. Forms with a neighbour of another element in the vacancy, and the guest at that neighbour's site, were also sought. r²SCAN screened the unlike low ones by single points, and relaxed the likeliest. A lower form can be missed, and the guest meets no other defect or guest. Twenty random cases were searched again, harder and from another seed but with the same potentials. They gave no lower interstitial, and one trap that was 0.04 eV lower. ", "definitions": "A solution energy is that of putting one guest atom in the crystal, in the lowest form found, and is positive where that costs energy. It's static unless it has the zero-point energies, of the guest and the gas alone. At a vacancy the guest may take the empty site or lie beside it, and the removed atom joins its own pure element (face-centred cubic Al; diamond; hexagonal close-packed Ti), so those energies are lower in a crystal that is poor in that element, and the sites are not for one equilibrium. A binding energy is that gained when an interstitial guest meets a vacancy that is already there. A solubility is the guests per host atom in equilibrium with 1 bar of each named gas, for an ideal gas and guests that don't meet. Above about −2 it only says how far the guest's activity must fall for the solution to be dilute, and any compound that the guest forms with the host would cap it. Values at a temperature count the guest's own harmonic vibrations and its equivalent places, but not the host's vibrations, expansion, melting or changes of phase, which can be worth a decade or two. A relaxation volume is the defect's swelling of the crystal at a fixed shape: the rise in the cell's pressure times its volume, over the bulk modulus for an even scaling of the perfect crystal. A free crystal's can differ much where the crystal is anisotropic or its atoms shift under pressure, and a small one even in sign. The strain energy is roughly what the even swelling would release, and hasn't been taken off.", "known_errors": "We found no sound measurement for this sort of guest and host, so these values are unchecked. In tests, a still finer mesh moved solution and binding energies by up to 0.07 eV (6%) in eight cases, harder datasets at 600 eV by up to 0.04 eV (1%) in six, and a self-consistent density moved five solution energies by up to 0.03 eV (1%). Seventeen metals' vacancies were within 3% of a second program's. The fine mesh's own correction can be 0.6 eV (20 to 60%), so the other methods, which borrow it, aren't wholly independent. The cell's size wasn't tested. Relaxation volumes come from the coarse mesh, and were up to 12% off for five interstitials, and probably about 20% for copper's vacancy, though one doubtful test gave 50%.", "host": {"name": "Ti₂AlC", "structure": "layered MAX phase", "space_group": "P6_3/mmc (194)", "r²SCAN lattice constants, Å": [3.057, 3.057, 13.713], "r²SCAN bulk modulus, under a uniform stretch with no relaxation, GPa": 170, "supercell": "128 sites, about 12 Å or more from their images", "formation energy, eV per atom": {"r²SCAN": -0.82, "r²SCAN+rVV10": -0.82, "PBEsol": -0.76, "RPBE": -0.73}, "r²SCAN mean Bader charges, e": {"Ti": 1.42, "Al": -0.82, "C": -2.02}}, "forms": {"as an interstitial": {"solution energy, eV": {"from He gas": {"static": {"r²SCAN": 2.46, "r²SCAN+rVV10": 2.45, "PBEsol": 2.39, "RPBE": 2.56}, "with zero-point energies": {"r²SCAN": 2.53, "r²SCAN+rVV10": 2.52, "PBEsol": 2.46, "RPBE": 2.63}}}, "agreement": "r²SCAN, r²SCAN+rVV10, PBEsol and RPBE put the static solution energy from He gas from 2.39 to 2.56 eV, a spread of 7% of r²SCAN's value.", "log₁₀ of the solubility in this form": {"under He": {"100 °C": {"r²SCAN": -39.8, "r²SCAN+rVV10": -39.7, "PBEsol": -38.9, "RPBE": -41.2}, "400 °C": {"r²SCAN": -24.8, "r²SCAN+rVV10": -24.7, "PBEsol": -24.3, "RPBE": -25.6}, "800 °C": {"r²SCAN": -17.8, "r²SCAN+rVV10": -17.8, "PBEsol": -17.5, "RPBE": -18.3}}}, "r²SCAN's lowest form": {"form": "The guest lies 1.79 Å from the nearest site, which is one of Al.", "guest's nearest atoms' distances, Å": {"Ti": [1.99, 2.54], "Al": [2.34, 2.34, 2.34]}, "guest's Bader charge, e": -0.15, "guest's Bader volume, Å³": 5.8, "quanta of the guest's vibrations, meV": [42, 49, 49], "relaxation volume, Å³": 3.1, "strain energy of the fixed cell, eV": 0.0, "atoms around the guest (x y z from it, Å)": "Ti 0.00 0.00 1.99; Al -2.01 -1.16 -0.28; Al 2.01 -1.16 -0.28; Al 0.00 2.32 -0.28; Ti 0.00 0.00 -2.54; Al 0.00 -3.49 -0.27; Al -3.02 1.74 -0.27; Al 3.02 1.74 -0.27"}}, "at the Al vacancy": {"lone vacancy's formation energy, eV": {"r²SCAN": 3.06, "r²SCAN+rVV10": 3.17, "PBEsol": 3.02, "RPBE": 2.76}, "solution energy, with the making of the vacancy, eV": {"from He gas": {"static": {"r²SCAN": 3.7, "r²SCAN+rVV10": 3.78, "PBEsol": 3.6, "RPBE": 3.57}, "with zero-point energies": {"r²SCAN": 3.76, "r²SCAN+rVV10": 3.83, "PBEsol": 3.66, "RPBE": 3.62}}}, "binding energy, eV": {"static": {"r²SCAN": 1.81, "r²SCAN+rVV10": 1.84, "PBEsol": 1.8, "RPBE": 1.75}, "with zero-point energies": {"r²SCAN": 1.82, "r²SCAN+rVV10": 1.85, "PBEsol": 1.82, "RPBE": 1.76}}, "agreement": "r²SCAN, r²SCAN+rVV10, PBEsol and RPBE put the static binding energy from 1.75 to 1.84 eV, a spread of 5% of r²SCAN's value.", "log₁₀ of the vacancies per host atom that would trap half of the guests": {"100 °C": {"r²SCAN": -25.4, "r²SCAN+rVV10": -25.7, "PBEsol": -25.3, "RPBE": -24.6}, "400 °C": {"r²SCAN": -14.4, "r²SCAN+rVV10": -14.6, "PBEsol": -14.4, "RPBE": -14.0}, "800 °C": {"r²SCAN": -9.4, "r²SCAN+rVV10": -9.5, "PBEsol": -9.3, "RPBE": -9.1}}, "in r²SCAN": {"form": "The guest lies 1.01 Å from the nearest site, which is one of Al. Site with no atom of its own within 0.7 Å: Al (1.0 Å from the guest).", "guest's nearest atoms' distances, Å": {"Ti": [2.24, 2.24, 2.24]}, "guest's Bader charge, e": -0.1, "guest's Bader volume, Å³": 6.8, "quanta of the guest's vibrations, meV": [34, 34, 47], "relaxation volume, Å³": -0.1, "strain energy of the fixed cell, eV": 0.0, "atoms around the guest (x y z from it, Å)": "Ti 0.00 1.84 -1.27; Ti 1.59 -0.92 -1.27; Ti -1.59 -0.92 -1.27; C 1.52 0.88 -2.37; C -1.52 0.88 -2.37; C 0.00 -1.76 -2.37; Al 1.57 -2.68 1.01; Al -1.53 2.70 1.01; Al -1.57 -2.68 1.01; Al -3.10 -0.02 1.01; Al 1.53 2.70 1.01; Al 3.10 -0.02 1.01"}}, "at the C vacancy": {"lone vacancy's formation energy, eV": {"r²SCAN": 3.38, "r²SCAN+rVV10": 3.4, "PBEsol": 3.17, "RPBE": 3.0}, "solution energy, with the making of the vacancy, eV": {"from He gas": {"static": {"r²SCAN": 5.67, "r²SCAN+rVV10": 5.66, "PBEsol": 5.23, "RPBE": 5.44}, "with zero-point energies": {"r²SCAN": 5.76, "r²SCAN+rVV10": 5.74, "PBEsol": 5.31, "RPBE": 5.53}}}, "binding energy, eV": {"static": {"r²SCAN": 0.17, "r²SCAN+rVV10": 0.19, "PBEsol": 0.33, "RPBE": 0.11}, "with zero-point energies": {"r²SCAN": 0.15, "r²SCAN+rVV10": 0.17, "PBEsol": 0.31, "RPBE": 0.1}}, "agreement": "r²SCAN, r²SCAN+rVV10, PBEsol and RPBE put the static binding energy from 0.11 to 0.33 eV, a spread of 129% of r²SCAN's value.", "log₁₀ of the vacancies per host atom that would trap half of the guests": {"100 °C": {"r²SCAN": -2.5, "r²SCAN+rVV10": -2.8, "PBEsol": -4.7, "RPBE": -1.8}, "400 °C": {"r²SCAN": -1.5, "r²SCAN+rVV10": -1.7, "PBEsol": -2.7, "RPBE": -1.1}, "800 °C": {"r²SCAN": -1.1, "r²SCAN+rVV10": -1.2, "PBEsol": -1.8, "RPBE": -0.8}}, "in r²SCAN": {"form": "The guest lies 1.68 Å from the nearest site, which is one of C. Site with no atom of its own within 0.7 Å: C (1.7 Å from the guest).", "guest's nearest atoms' distances, Å": {"Ti": [1.92, 1.92, 1.92]}, "guest's Bader charge, e": -0.2, "guest's Bader volume, Å³": 4.7, "quanta of the guest's vibrations, meV": [53, 62, 62], "relaxation volume, Å³": -0.4, "strain energy of the fixed cell, eV": 0.0, "atoms around the guest (x y z from it, Å)": "Ti -1.61 -0.93 -0.48; Ti 1.61 -0.93 -0.48; Ti 0.00 1.86 -0.48; Al 0.00 -1.91 1.81; Al -1.66 0.96 1.81; Al 1.66 0.96 1.81; Ti 0.00 -1.79 -2.85; Ti -1.55 0.89 -2.85; Ti 1.55 0.89 -2.85; C 1.53 -2.64 -1.69; C -1.52 2.64 -1.69; C -1.53 -2.64 -1.69; C -3.05 -0.01 -1.69; C 1.52 2.64 -1.69; C 3.05 -0.01 -1.69"}}, "at the Ti vacancy": {"lone vacancy's formation energy, eV": {"r²SCAN": 4.54, "r²SCAN+rVV10": 4.66, "PBEsol": 4.5, "RPBE": 4.2}, "solution energy, with the making of the vacancy, eV": {"from He gas": {"static": {"r²SCAN": 5.14, "r²SCAN+rVV10": 5.23, "PBEsol": 5.06, "RPBE": 4.97}, "with zero-point energies": {"r²SCAN": 5.2, "r²SCAN+rVV10": 5.29, "PBEsol": 5.11, "RPBE": 5.03}}}, "binding energy, eV": {"static": {"r²SCAN": 1.85, "r²SCAN+rVV10": 1.88, "PBEsol": 1.83, "RPBE": 1.79}, "with zero-point energies": {"r²SCAN": 1.87, "r²SCAN+rVV10": 1.89, "PBEsol": 1.85, "RPBE": 1.8}}, "agreement": "r²SCAN, r²SCAN+rVV10, PBEsol and RPBE put the static binding energy from 1.79 to 1.88 eV, a spread of 5% of r²SCAN's value.", "log₁₀ of the vacancies per host atom that would trap half of the guests": {"100 °C": {"r²SCAN": -25.7, "r²SCAN+rVV10": -26.0, "PBEsol": -25.4, "RPBE": -24.8}, "400 °C": {"r²SCAN": -14.5, "r²SCAN+rVV10": -14.7, "PBEsol": -14.4, "RPBE": -14.0}, "800 °C": {"r²SCAN": -9.3, "r²SCAN+rVV10": -9.4, "PBEsol": -9.2, "RPBE": -9.0}}, "the lone vacancy, in r²SCAN": "Its lowest form found isn't the plain one. Site with no atom of its own within 0.7 Å: Al (2.9 Å from the emptied site). An atom of Al (0.1 Å from the emptied site) stands on a site of Ti.", "in r²SCAN": {"form": "The guest lies 0.98 Å from the nearest site, which is one of Al. Site with no atom of its own within 0.7 Å: Al (1.0 Å from the guest). An atom of Al (3.8 Å from the guest) stands on a site of Ti.", "guest's nearest atoms' distances, Å": {"Ti": [2.22, 2.27, 2.27]}, "guest's Bader charge, e": -0.09, "guest's Bader volume, Å³": 6.9, "quanta of the guest's vibrations, meV": [31, 34, 45], "relaxation volume, Å³": -1.4, "strain energy of the fixed cell, eV": 0.0, "atoms around the guest (x y z from it, Å)": "Ti 0.00 1.79 -1.32; Ti 1.59 -0.97 -1.30; Ti -1.59 -0.97 -1.30; C 1.52 0.83 -2.41; C -1.52 0.83 -2.41; C 0.00 -1.81 -2.40; Al -1.57 2.66 0.98; Al 1.57 2.66 0.98; Al -3.12 -0.08 0.98; Al 3.12 -0.08 0.98; Al 1.57 -2.72 0.98; Al -1.57 -2.72 0.98"}}}, "run_times": ["a perfect crystal, relaxed in r²SCAN in VASP, 5 runs (1 to 8 atoms): 50 to 968 s each on 32 vCPUs (AMD EPYC).", "a perfect crystal, relaxed in PBEsol in VASP, 4 runs (1 to 8 atoms): 27 to 442 s each on 32 vCPUs (AMD EPYC).", "a perfect crystal, relaxed in RPBE in VASP, 4 runs (1 to 8 atoms): 27 to 431 s each on 32 vCPUs (AMD EPYC, Intel Xeon).", "a perfect crystal, relaxed in r²SCAN+rVV10 in VASP, 4 runs (1 to 8 atoms): 52 to 837 s each on 32 vCPUs (AMD EPYC).", "a reference gas, relaxed in r²SCAN in VASP, with its vibrations (1 atoms): 48 s on 16 vCPUs (AMD EPYC).", "a reference gas, relaxed in PBEsol in VASP, with its vibrations (1 atoms): 33 s on 16 vCPUs (AMD EPYC).", "a reference gas, relaxed in RPBE in VASP, with its vibrations (1 atoms): 43 s on 16 vCPUs (AMD EPYC).", "a reference gas, relaxed in r²SCAN+rVV10 in VASP, with its vibrations (1 atoms): 65 s on 16 vCPUs (AMD EPYC).", "single points in r²SCAN and r²SCAN+rVV10 in VASP, with Bader charges by critic2, and r²SCAN's levels on the fine mesh, 10 runs (127 to 129 atoms): 1,957 to 6,272 s each on 32 vCPUs (AMD EPYC, Intel Xeon).", "a PBEsol single point in VASP, on the coarse mesh, 10 runs (127 to 129 atoms): 693 to 1,145 s each on 16 vCPUs (AMD EPYC, Intel Xeon).", "a RPBE single point in VASP, on the coarse mesh, 10 runs (127 to 129 atoms): 880 to 3,022 s each on 16 vCPUs (AMD EPYC, Intel Xeon).", "a search for forms and paths with the learned potential PET-MAD-S 1.6, which only proposes structures (129 atoms): 620 s on 8 vCPUs (AMD EPYC).", "a search for forms and paths with the learned potential PET-OMAD-S 1.0, which only proposes structures (129 atoms): 635 s on 8 vCPUs (AMD EPYC).", "the choice of the next runs, with any further paths from the learned potential PET-MAD-S 1.6, 5 runs: 2 to 3 s each on 4 vCPUs (AMD EPYC, Intel Xeon).", "a r²SCAN single point in VASP, to screen a proposed structure, 24 runs (127 to 129 atoms): 597 to 1,290 s each on 16 vCPUs (AMD EPYC, Intel Xeon).", "a r²SCAN relaxation in VASP, with the guest's force constants, 6 runs (128 to 129 atoms): 1,408 to 1,970 s each on 32 vCPUs (AMD EPYC, Intel Xeon).", "a r²SCAN search for a saddle in VASP, with the guest's force constants and a descent to its ends, 3 runs (129 atoms): 4,031 to 18,938 s each on 32 vCPUs (AMD EPYC, Intel Xeon).", "PBEsol single points in VASP, with and without spin, 5 runs (128 to 129 atoms): 1,692 to 2,161 s each on 16 vCPUs (AMD EPYC, Intel Xeon).", "a search for single sites' forms with the learned potential PET-MAD-S 1.6, which only proposes structures, 3 runs (127 atoms): 262 to 578 s each on 4 vCPUs (AMD EPYC).", "a search for single sites' forms with the learned potential PET-OMat-S 1.0, which only proposes structures, 6 runs (127 atoms): 17 to 530 s each on 4 vCPUs (AMD EPYC, Intel Xeon).", "a r²SCAN relaxation in VASP, 3 runs (127 atoms): 883 to 1,809 s each on 32 vCPUs (AMD EPYC).", "a search for the guest's forms at a vacancy with the learned potential PET-MAD-S 1.6, which only proposes structures, 6 runs (128 atoms): 109 to 331 s each on 8 vCPUs (AMD EPYC, Intel Xeon).", "a search for the guest's forms at a vacancy with the learned potential PET-OMAD-S 1.0, which only proposes structures, 3 runs (128 atoms): 152 to 401 s each on 8 vCPUs (AMD EPYC)."]}